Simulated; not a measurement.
{"series": "Cr in place of Nb at the dislocations of Nb", "what_changes": "the dislocation", "about": "These values are gathered from the members' own records, and the series may have further members that aren't given here. A pair of members is compared in the methods that have both. The methods disagree on it if two put it in opposite orders, each by more than any stated margin, and it's otherwise too close to tell if one is within that margin. Signs are counted likewise. A percentage is null where the mean size is within the margin. Agreement between methods doesn't show that they're right.", "quantities": [{"quantity": "the binding energy at the best place found, in eV (positive for attraction)", "methods_and_checks": ["Plane-wave PAW DFT, on periodic arrays of dislocations 1 to 4 nm apart. PBEsol relaxed the structures, or RPBE those of Fe, Co and Ni, and the other methods are single points. This kind of calculation narrowly missed its check against measurements. r²SCAN gave 9 of 13 bindings within a factor of 1.5 (median error 18%), while H in Al, N in Fe, O in Ta and Ag in Al were 36 to 70% too weak. Differences between like cases had 13 of 16 signs right, but a median error of 53%, where 50% was allowed. That covers only the hosts Al, Fe, Ni, Cu, Ag, Ta and W."], "members": [{"member": "1/2⟨111⟩ edge dislocation", "note": "Its record lists doubts.", "PBEsol": 0.59, "r²SCAN": 0.45, "RPBE": 0.52}, {"member": "1/2⟨111⟩ screw dislocation", "note": "Its record lists doubts.", "PBEsol": 0.02, "r²SCAN": -0.02, "RPBE": 0.03}, {"member": "1/2⟨111⟩ 71° mixed dislocation", "note": "Its record lists doubts.", "PBEsol": 0.6, "r²SCAN": 0.44, "RPBE": 0.55}], "agreement": {"margin": 0.03, "all methods": {"on_each_member's_sign": {"agree": 2, "disagree": 0, "too_close_to_tell": 1}, "on_each_pair's_order": {"agree": 2, "disagree": 0, "too_close_to_tell": 1}}, "r²SCAN against PBEsol": {"on_each_member's_sign": {"agree": 2, "disagree": 0, "too_close_to_tell": 1}, "on_each_pair's_order": {"agree": 2, "disagree": 0, "too_close_to_tell": 1}, "mean_difference": -0.113, "mean_absolute_difference_as_percent_of_the_mean_size": 28.1, "mean_absolute_difference_in_changes_between_members_as_percent_of_their_mean_size": 20.7}, "RPBE against PBEsol": {"on_each_member's_sign": {"agree": 2, "disagree": 0, "too_close_to_tell": 1}, "on_each_pair's_order": {"agree": 2, "disagree": 0, "too_close_to_tell": 1}, "mean_difference": -0.0367, "mean_absolute_difference_as_percent_of_the_mean_size": 10.7, "mean_absolute_difference_in_changes_between_members_as_percent_of_their_mean_size": 13.8}}}]}